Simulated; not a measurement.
{"material": "Fm-3m InTe(110) on R-3m RbHoO₂(10-14)", "family": "metals on semiconductors and insulators", "design": {"substrate": "RbHoO2", "film": "InTe", "fit": 1}, "method": "One abrupt interface between two stoichiometric slabs in vacuum, at 0 K, with the film strained to the substrate. Each crystal was relaxed beforehand in r²SCAN+rVV10 in VASP. The learned potential PET-MAD ranked its faces and endings, and with D3 chose the arrangement, and but for a ferromagnet set the film's thinning and inner displacements and each slab's far face, which DFT holds as they are. r²SCAN+rVV10 in our DFT code (PAW, 480 eV, dipole correction) relaxed up to 6 Å on each side of the interface, and the same atoms of each slab alone, for up to three pairs of endings. The values are those of the pair with the highest work of separation less what its two cuts cost in the potential. Band edges are those of the unstrained bulk crystals in HSE06, plus any spin–orbit shift from r²SCAN in VASP, lined up by the atoms' potentials in each slab's middle, and followed to the interface along any field there.", "check_against_measurements": {"summary": "The barriers were compared with published measurements on 249 pairs, whatever face was measured and with a pair's two barriers related by its measured gap, and were 0.45 eV off for electrons and 0.53 for holes (root mean square), with the largest misses on wide gaps. Their differences between two substrates under one metal beat predicting none, though for electrons only narrowly without the gaps of over 5 eV, but those between two metals on one substrate didn't: they were 0.44 eV off against 0.38, though 70% of those measured at 0.2 eV or more had the right sign. The works were compared with those of 62 pairs, mostly from liquid drops on ceramics or glass and then raised by 28% (the median by which the solid metals' calculated surface energies exceed their liquids' measured surface tensions), and were 0.76 J/m² too high on average, most of all on nitrides, SiC and diamond, and their differences were worse than predicting none (1.04 against 0.54 J/m²). The dipole is unchecked. Where two metals' barriers were calculated to differ by 0.65 eV or more, the measured difference was typically a third of that, so a ranking of metals is the calculation's, and may not hold in real contacts. The 25 electron barriers that were calculated at 0.6 eV or less, with 1.5 eV or more for holes, were 0.5 eV too low on average. About a fifth of the library was added after this comparison: most of its magnets, ordered alloys and semimetals, every crystal of over 24 atoms, and those with Pr, Nd or a noble gas. Eleven electron barriers with those metals, seven of them Cr's, were then 0.77 eV off, or 0.43 without Cr on BN, which was 2.2 eV too low. Three more were stopped unfinished.", "properties": {"electron barrier": {"bar": "missed, with an error in a change of substrate of 0.63 eV, against a bar of 0.40 and 1.31 for predicting no change", "least_change_taken_as_resolved": "0.65 eV"}, "hole barrier": {"bar": "missed, with an error in a change of substrate of 0.80 eV, against a bar of 0.40 and 1.71 for predicting no change", "least_change_taken_as_resolved": "0.8 eV"}}, "failed": {"a barrier's change between two metals on one substrate": "an error of 0.44 eV, against a bar of 0.40 and 0.38 for predicting no change", "work of separation": "an error in a change of 1.04 J/m², against a bar of 0.45 and 0.54 for predicting no change"}}, "known_limit": "Against measurements of liquid metals on crystals with a gap, this method's works of separation did worse than predicting no change. They are those of ideal, clean faces, and can be many times the measured ones, above all on diamond, SiC and nitrides. Where our DFT code holds a lanthanide's 4f shell in the core, it uses pslibrary's PAW files with an added f projector. That projector was set by agreement with VASP, so a repeat in VASP isn't wholly independent.", "warnings": ["The 4f electrons of Ho are held in the core, as for a trivalent atom.", "Nothing tests whether the two crystals would react, or whether this interface could be grown. Other faces, endings or oxygen contents can give very different values."], "caution": "Some of these results are doubtful; see the notes after them.", "substrate": {"formula": "RbHoO2", "space_group": "R-3m", "lattice_lengths_A": [3.446, 3.446, 19.424], "face": "(10-14)", "cells_in_the_ending": 1, "outer_planes_before_relaxing": "RbHoO, O at 0.5 Å, RbHoO at 2.7 Å", "hse06_gap_eV": 5.06, "spin_orbit_coupling_included": true, "bare_ionisation_energy_eV": 4.71, "bare_electron_affinity_eV": -0.35}, "film": {"formula": "InTe", "space_group": "Fm-3m", "lattice_lengths_A": [6.197, 6.197, 6.197], "face": "(110)", "cells_in_the_ending": 1, "outer_planes_before_relaxing": "InTe, InTe at 2.2 Å", "bare_work_function_eV": 4.42}, "fit": "3 cells of InTe(110) on 3 of RbHoO₂(10-14), with [1-1-2] along [20-2-1], in 78.6 Å² and 132 atoms; the film is strained by +0.1% and −3.7% in the plane and +2.2% along its normal", "values": {"electron_barrier_eV": 2.96, "hole_barrier_eV": 2.1, "work_of_separation_J_per_m2": 0.58, "shortest_distance_across_A": 2.11, "interface_dipole_eV": 1.81}, "standard_errors": {}, "definitions": {"electron_barrier_eV": "The substrate's conduction edge less the Fermi level.", "hole_barrier_eV": "The Fermi level less the substrate's valence edge.", "work_of_separation_J_per_m2": "The energy to part the interface into two relaxed slabs, with the film still strained.", "shortest_distance_across_A": "The shortest distance between an atom of the substrate and one of the film.", "interface_dipole_eV": "How far joining raises the film's levels against the substrate's, from where a common vacuum level puts them."}, "search": ["the learned potential PET-MAD, with D3's dispersion, relaxed 32 placings, and has a work of separation of 0.56 J/m² for this one", "RbHoO₂ ends, before relaxing and in one cell of its face, in RbHoO, O at 0.5 Å, RbHoO at 2.7 Å", "InTe ends, before relaxing and in one cell of its face, in InTe, InTe at 2.2 Å", "the potential has no spin, and was given Y in place of Ho"], "other_endings": [], "bonding": "shortest distance across 2.11 Å (In–O, the film's atom first); contacts within 1.17 times their covalent radii and 0.7 Å of both atoms' shortest: In–O 1.3 per nm² at 2.11 Å, Te–Rb 5.1 per nm² at 3.49–4.18 Å, In–Rb 2.5 per nm² at 3.54–3.78 Å, Te–Ho 1.3 per nm² at 3.55 Å, In–Ho 1.3 per nm² at 3.65 Å", "structure": {"cell_A": [[0.0, 7.599, 0.0], [-10.337, 0.0, 0.0], [0.0, 0.0, 46.08]], "symbols": "O Rb Ho O O Rb Ho O O Rb Ho O O Rb Ho O O Rb Ho O O Rb Ho O O Rb Ho O O Rb Ho O O Rb Ho O O Rb Ho O O Rb Ho O O Rb Ho O O Rb Ho O O Rb Ho O O Rb Ho O O Rb Ho O O Rb Ho O O Rb Ho O O Rb Ho O O Rb Ho O O Rb Ho O O Rb Ho O O Rb Ho O O Rb Ho O In Te In Te In Te In Te In Te In Te In Te In Te In Te In Te In Te In Te In Te In Te In Te In Te In Te In Te", "substrate_atoms": 96, "positions_from_the_learned_potential_A": [[-3.45, 6.56, 6.87], [-5.16, 4.19, 6.57], [-5.17, 0.35, 7.13], [-3.45, 1.92, 7.24], [-5.17, 0.53, 9.31], [-3.44, 5.76, 9.52], [-3.45, 2.07, 9.52], [-5.17, 3.53, 9.81], [-3.45, 2.1, 11.86], [-5.17, 7.39, 12.11], [-5.17, 3.59, 12.11], [-3.45, 5.08, 12.37], [-5.17, 3.66, 14.4], [-3.45, 1.35, 14.66], [-3.45, 5.15, 14.66], [-5.17, 6.64, 14.91], [-3.45, 5.22, 16.95], [-5.17, 2.91, 17.2], [-5.17, 6.71, 17.2], [-3.45, 0.6, 17.45], [-5.17, 6.78, 19.49], [-3.45, 4.48, 19.74], [-3.45, 0.68, 19.74], [-5.17, 2.17, 19.99], [-3.45, 0.74, 22.03], [-5.15, 6.09, 22.36], [-5.17, 2.19, 22.34], [-3.43, 3.74, 22.61], [-5.19, 2.32, 24.59], [-6.88, 0.04, 25.21], [-6.89, 3.91, 24.76], [-5.14, 5.27, 24.93], [-0.0, 6.56, 6.87], [-1.71, 4.19, 6.57], [-1.72, 0.35, 7.13], [-0.0, 1.92, 7.24], [-1.72, 0.53, 9.31], [-10.33, 5.76, 9.52], [-0.0, 2.07, 9.52], [-1.72, 3.53, 9.81], [-0.0, 2.1, 11.86], [-1.72, 7.39, 12.11], [-1.72, 3.59, 12.11], [-0.0, 5.08, 12.37], [-1.72, 3.66, 14.4], [-0.0, 1.35, 14.66], [-0.0, 5.15, 14.66], [-1.72, 6.64, 14.91], [-0.0, 5.22, 16.95], [-1.72, 2.91, 17.2], [-1.72, 6.71, 17.2], [-0.0, 0.6, 17.45], [-1.72, 6.78, 19.49], [-0.0, 4.48, 19.74], [-0.0, 0.68, 19.74], [-1.72, 2.17, 19.99], [-10.33, 0.73, 22.05], [-1.75, 6.14, 22.55], [-1.74, 2.2, 22.34], [-0.02, 3.74, 22.57], [-1.72, 2.33, 24.59], [-3.44, 0.15, 25.63], [-3.52, 3.78, 24.85], [-1.72, 5.2, 25.47], [-6.89, 6.56, 6.87], [-8.61, 4.19, 6.57], [-8.62, 0.35, 7.13], [-6.89, 1.92, 7.24], [-8.62, 0.53, 9.31], [-6.89, 5.76, 9.52], [-6.89, 2.07, 9.52], [-8.62, 3.53, 9.81], [-6.89, 2.1, 11.86], [-8.61, 7.39, 12.11], [-8.61, 3.59, 12.11], [-6.89, 5.08, 12.37], [-8.61, 3.66, 14.4], [-6.89, 1.35, 14.66], [-6.89, 5.15, 14.66], [-8.61, 6.64, 14.91], [-6.89, 5.22, 16.95], [-8.61, 2.91, 17.2], [-8.61, 6.71, 17.2], [-6.89, 0.6, 17.45], [-8.61, 6.78, 19.49], [-6.89, 4.48, 19.74], [-6.89, 0.68, 19.74], [-8.61, 2.17, 19.99], [-6.9, 0.74, 22.04], [-8.6, 6.07, 22.3], [-8.6, 2.2, 22.31], [-6.89, 3.73, 22.55], [-8.6, 2.33, 24.59], [-10.22, 0.08, 25.14], [-10.27, 3.79, 24.76], [-8.65, 5.26, 24.87], [-9.22, 6.83, 39.25], [-0.6, 4.3, 39.51], [-9.21, 3.03, 37.42], [-7.5, 5.57, 37.06], [-9.22, 6.84, 34.89], [-0.6, 4.3, 34.98], [-9.21, 3.03, 32.88], [-7.48, 5.54, 32.73], [-9.16, 6.74, 30.38], [-0.54, 4.23, 30.8], [-9.45, 3.14, 28.27], [-7.47, 5.45, 28.31], [-2.33, 1.77, 39.25], [-4.04, 6.83, 39.51], [-2.32, 5.56, 37.42], [-0.6, 0.5, 37.06], [-2.33, 1.77, 34.89], [-4.05, 6.84, 34.98], [-2.32, 5.58, 32.85], [-0.58, 0.48, 32.72], [-2.33, 1.79, 30.4], [-4.02, 6.85, 30.66], [-1.45, 5.01, 27.59], [-0.76, 0.22, 28.45], [-5.78, 4.3, 39.25], [-7.49, 1.76, 39.51], [-5.77, 0.5, 37.42], [-4.05, 3.03, 37.06], [-5.77, 4.3, 34.89], [-7.49, 1.77, 34.98], [-5.76, 0.49, 32.74], [-4.06, 3.05, 32.69], [-5.69, 4.34, 30.3], [-7.55, 1.76, 30.57], [-5.71, 0.57, 28.5], [-3.78, 3.25, 28.23]], "relaxed_positions_A": [[-3.45, 6.56, 6.87], [-5.16, 4.19, 6.57], [-5.17, 0.35, 7.13], [-3.45, 1.92, 7.24], [-5.17, 0.53, 9.31], [-3.44, 5.76, 9.52], [-3.45, 2.07, 9.52], [-5.17, 3.53, 9.81], [-3.45, 2.1, 11.86], [-5.17, 7.39, 12.11], [-5.17, 3.59, 12.11], [-3.45, 5.08, 12.37], [-5.17, 3.66, 14.4], [-3.45, 1.35, 14.66], [-3.45, 5.15, 14.66], [-5.17, 6.64, 14.91], [-3.45, 5.22, 16.95], [-5.17, 2.91, 17.2], [-5.17, 6.71, 17.2], [-3.45, 0.6, 17.45], [-5.17, 6.78, 19.49], [-3.45, 4.48, 19.74], [-3.45, 0.68, 19.74], [-5.17, 2.17, 19.99], [-3.44, 0.75, 22.02], [-5.16, 6.09, 22.3], [-5.17, 2.19, 22.29], [-3.44, 3.73, 22.57], [-5.18, 2.32, 24.55], [-6.9, 0.02, 25.08], [-6.88, 3.88, 24.69], [-5.14, 5.24, 24.88], [-0.0, 6.56, 6.87], [-1.71, 4.19, 6.57], [-1.72, 0.35, 7.13], [-0.0, 1.92, 7.24], [-1.72, 0.53, 9.31], [-10.33, 5.76, 9.52], [-0.0, 2.07, 9.52], [-1.72, 3.53, 9.81], [0.0, 2.1, 11.86], [-1.72, 7.39, 12.11], [-1.72, 3.59, 12.11], [0.0, 5.08, 12.37], [-1.72, 3.66, 14.4], [0.0, 1.35, 14.66], [0.0, 5.15, 14.66], [-1.72, 6.64, 14.91], [0.0, 5.22, 16.95], [-1.72, 2.91, 17.2], [-1.72, 6.71, 17.2], [0.0, 0.6, 17.45], [-1.72, 6.78, 19.49], [0.0, 4.48, 19.74], [0.0, 0.68, 19.74], [-1.72, 2.17, 19.99], [-10.33, 0.74, 22.04], [-1.75, 6.13, 22.43], [-1.73, 2.2, 22.3], [-0.01, 3.73, 22.53], [-1.72, 2.33, 24.53], [-3.46, 0.14, 25.5], [-3.52, 3.77, 24.75], [-1.72, 5.18, 25.41], [-6.89, 6.56, 6.87], [-8.61, 4.19, 6.57], [-8.62, 0.35, 7.13], [-6.89, 1.92, 7.24], [-8.62, 0.53, 9.31], [-6.89, 5.76, 9.52], [-6.89, 2.07, 9.52], [-8.62, 3.53, 9.81], [-6.89, 2.1, 11.86], [-8.61, 7.39, 12.11], [-8.61, 3.59, 12.11], [-6.89, 5.08, 12.37], [-8.61, 3.66, 14.4], [-6.89, 1.35, 14.66], [-6.89, 5.15, 14.66], [-8.61, 6.64, 14.91], [-6.89, 5.22, 16.95], [-8.61, 2.91, 17.2], [-8.61, 6.71, 17.2], [-6.89, 0.6, 17.45], [-8.61, 6.78, 19.49], [-6.89, 4.48, 19.74], [-6.89, 0.68, 19.74], [-8.61, 2.17, 19.99], [-6.89, 0.75, 22.03], [-8.6, 6.07, 22.25], [-8.6, 2.19, 22.26], [-6.89, 3.71, 22.53], [-8.61, 2.33, 24.54], [-10.26, 0.09, 25.06], [-10.27, 3.77, 24.68], [-8.64, 5.23, 24.84], [-9.24, 6.94, 39.17], [-0.62, 4.4, 39.43], [-9.24, 3.14, 37.34], [-7.52, 5.68, 36.98], [-9.24, 6.95, 34.81], [-0.62, 4.41, 34.9], [-9.25, 3.1, 32.81], [-7.51, 5.62, 32.66], [-9.15, 6.76, 30.35], [-0.51, 4.23, 30.68], [-9.36, 3.08, 28.14], [-7.45, 5.47, 28.33], [-2.35, 1.88, 39.17], [-4.07, 6.94, 39.43], [-2.35, 5.67, 37.34], [-0.63, 0.61, 36.98], [-2.35, 1.88, 34.81], [-4.07, 6.94, 34.9], [-2.34, 5.64, 32.72], [-0.61, 0.53, 32.64], [-2.3, 1.81, 30.36], [-4.09, 6.93, 30.59], [-1.36, 4.95, 27.48], [-0.74, 0.19, 28.44], [-5.8, 4.41, 39.17], [-7.51, 1.87, 39.43], [-5.79, 0.6, 37.34], [-4.07, 3.14, 36.98], [-5.79, 4.41, 34.81], [-7.51, 1.88, 34.9], [-5.78, 0.55, 32.72], [-4.08, 3.1, 32.59], [-5.67, 4.36, 30.29], [-7.54, 1.77, 30.61], [-5.83, 0.7, 28.39], [-3.78, 3.26, 28.25]], "largest_force_eV_per_A": 0.076}, "notes_on_the_results": {"warnings": ["The interface has rearranged, moving an atom of In in InTe by 1.4 Å. The work includes that, and another search could end elsewhere."]}, "run_times": ["structure search with the learned potential PET-MAD and D3 (132 atoms): 191 s on 16 vCPUs (AMD EPYC).", "r²SCAN+rVV10 potentials and edges of a bulk crystal in our DFT code (4 atoms): 5 s on 16 vCPUs (AMD EPYC).", "HSE06 band edges of a bulk crystal in our DFT code (4 atoms): 18 s on 16 vCPUs (AMD EPYC).", "r²SCAN+rVV10 relaxation of a slab in our DFT code, 3 runs (36 to 132 atoms): 38 to 433 s each on 16 vCPUs (AMD EPYC, Intel Xeon).", "r²SCAN+rVV10 single point of a slab in our DFT code, 3 runs (36 to 132 atoms): 64 to 481 s each on 16 vCPUs (AMD EPYC, Intel Xeon)."]}